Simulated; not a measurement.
{"series": "Core-level shifts of the host's atoms around a guest on a site of Si in orthorhombic Si₂N₂O", "what_changes": "the guest and the charge, and with them at times the shape or the kind of site", "about": "These values are gathered from the members' own records, and the series may have further members that aren't given here. A pair of members is compared in the methods that have both. The methods disagree on it if two put it in opposite orders, each by more than any stated margin, and it's otherwise too close to tell if one is within that margin. Signs are counted likewise. A percentage is null where the mean size is within the margin. Agreement between methods doesn't show that they're right.", "quantities": [{"quantity": "the O 1s shift of any O that is bonded to H, or else of the defect's own O, or else of the one whose bonds it changes most, or if our count of bonds finds none, of the one within 5.5 Å that has the largest initial-state shift, against its own site in the perfect crystal (or, if it's on none, the mean of the sites), in eV", "methods_and_checks": ["Each is a ΔSCF shift in VASP, with a whole core hole, on r²SCAN's structure in a cell of 160 sites, and is positive for a higher binding energy. A small v is a vacancy. This method missed its lab check: r²SCAN's shifts of hosts' atoms were a mean 56% off those measured for the same bonds at surfaces, at interfaces and in films, mostly too large at charged defects and too small at neutral ones, and its shifts of guests were 89% off. That of Si–H in silicon had the wrong sign, and no metal's line was checked."], "members": [{"member": "Al_Si(-1)", "note": "The O is on or near a site of its own, 1.7 Å from the nearest part of the defect, and has 1 Si at 1.58 Å and 1 Al at 1.72 Å.", "r²SCAN": -1.78, "HSE06": -1.8, "PBEsol": -1.73}, {"member": "B_Si(-1)", "note": "The O is on or near a site of its own, 1.5 Å from the nearest part of the defect, and has 1 B at 1.48 Å and 1 Si at 1.60 Å.", "r²SCAN": -1.56, "HSE06": -1.57, "PBEsol": -1.47}, {"member": "Bi_Si(+1)", "note": "The O is on or near a site of its own, 2.0 Å from the nearest part of the defect, and has 1 Si at 1.66 Å and 1 Bi at 1.99 Å. With the hole the far atoms feel only part of the charge that they do of a hole in the perfect crystal (64% in r²SCAN and 55% in PBEsol). So some charge may have fallen towards that hole, or another final state may lie close by, and this shift is less sure.", "r²SCAN": 0.29, "HSE06": 0.48, "PBEsol": 0.23}, {"member": "Cu_Si(-3)", "note": "The O is on or near a site of its own, 2.0 Å from the nearest part of the defect, and has 1 Si at 1.55 Å and 1 Cu at 2.03 Å.", "r²SCAN": -4.9, "HSE06": -4.96, "PBEsol": -4.7}, {"member": "Ge_Si(-2)", "note": "The O is on or near a site of its own, 1.8 Å from the nearest part of the defect, and has 1 Si at 1.60 Å and 1 Ge at 1.83 Å. In the search for starts, the same atoms had a lower state as another defect, so this one is metastable.", "r²SCAN": -2.96, "HSE06": -2.96, "PBEsol": -2.84}, {"member": "Ge_Si(0)", "note": "The O is on or near a site of its own, 1.8 Å from the nearest part of the defect, and has 1 Si at 1.62 Å and 1 Ge at 1.75 Å.", "r²SCAN": -0.36, "HSE06": -0.33, "PBEsol": -0.33}, {"member": "P_Si(+1)", "note": "The O is on or near a site of its own, 1.6 Å from the nearest part of the defect, and has 1 P at 1.56 Å and 1 Si at 1.69 Å.", "r²SCAN": 1.75, "HSE06": 1.77, "PBEsol": 1.69}, {"member": "P_Si(-1)", "note": "The O is on or near a site of its own, 1.6 Å from the nearest part of the defect, and has 1 P at 1.61 Å and 1 Si at 1.65 Å.", "r²SCAN": -0.58, "HSE06": -0.57, "PBEsol": -0.55}, {"member": "Sb_Si(+1)", "note": "The O is on or near a site of its own, 1.9 Å from the nearest part of the defect, and has 1 Si at 1.66 Å and 1 Sb at 1.87 Å.", "r²SCAN": 0.89, "HSE06": 0.97, "PBEsol": 0.85}, {"member": "Sb_Si(-1)", "note": "The O is on or near a site of its own, 2.1 Å from the nearest part of the defect, and has 1 Si at 1.63 Å and 1 Sb at 2.07 Å.", "r²SCAN": -2.81, "HSE06": -2.81, "PBEsol": -2.67}, {"member": "Sc_Si(-1)", "note": "The O is on or near a site of its own, 1.9 Å from the nearest part of the defect, and has 1 Si at 1.59 Å and 1 Sc at 1.91 Å.", "r²SCAN": -2.24, "HSE06": -2.22, "PBEsol": -2.17}, {"member": "Sn_Si(0)", "note": "The O is on or near a site of its own, 1.9 Å from the nearest part of the defect, and has 1 Si at 1.62 Å and 1 Sn at 1.92 Å.", "r²SCAN": -0.56, "HSE06": -0.53, "PBEsol": -0.54}, {"member": "Ti_Si(0)", "note": "The O is on or near a site of its own, 1.8 Å from the nearest part of the defect, and has 1 Si at 1.62 Å and 1 Ti at 1.80 Å.", "r²SCAN": -0.86, "HSE06": -0.82, "PBEsol": -0.84}, {"member": "V_Si(+1)", "note": "The O is on or near a site of its own, 1.7 Å from the nearest part of the defect, and has 1 Si at 1.65 Å and 1 V at 1.73 Å.", "r²SCAN": 0.31, "HSE06": 0.39, "PBEsol": 0.3}, {"member": "Zn_Si(-2)", "note": "The O is on or near a site of its own, 1.9 Å from the nearest part of the defect, and has 1 Si at 1.56 Å and 1 Zn at 1.88 Å.", "r²SCAN": -3.45, "HSE06": -3.49, "PBEsol": -3.33}], "agreement": {"margin": 0.1, "all methods": {"on_each_member's_sign": {"agree": 15, "disagree": 0}, "on_each_pair's_order": {"agree": 103, "disagree": 0, "too_close_to_tell": 2}}, "HSE06 against r²SCAN": {"on_each_member's_sign": {"agree": 15, "disagree": 0}, "on_each_pair's_order": {"agree": 103, "disagree": 0, "too_close_to_tell": 2}, "mean_difference": 0.0247, "mean_absolute_difference_as_percent_of_the_mean_size": 2.5, "mean_absolute_difference_in_changes_between_members_as_percent_of_their_mean_size": 3.0}, "PBEsol against r²SCAN": {"on_each_member's_sign": {"agree": 15, "disagree": 0}, "on_each_pair's_order": {"agree": 103, "disagree": 0, "too_close_to_tell": 2}, "mean_difference": 0.048, "mean_absolute_difference_as_percent_of_the_mean_size": 4.2, "mean_absolute_difference_in_changes_between_members_as_percent_of_their_mean_size": 4.2}}}, {"quantity": "the N 1s shift of any N that is bonded to H, or else of the defect's own N, or else of the one whose bonds it changes most, or if our count of bonds finds none, of the one within 5.5 Å that has the largest initial-state shift, against its own site in the perfect crystal (or, if it's on none, the mean of the sites), in eV", "methods_and_checks": ["Each is a ΔSCF shift in VASP, with a whole core hole, on r²SCAN's structure in a cell of 160 sites, and is positive for a higher binding energy. A small v is a vacancy. This method missed its lab check: r²SCAN's shifts of hosts' atoms were a mean 56% off those measured for the same bonds at surfaces, at interfaces and in films, mostly too large at charged defects and too small at neutral ones, and its shifts of guests were 89% off. That of Si–H in silicon had the wrong sign, and no metal's line was checked."], "members": [{"member": "Al_Si(-1)", "note": "The N is on or near a site of its own, 1.8 Å from the nearest part of the defect, and has 2 Si at 1.68 Å and 1 Al at 1.83 Å.", "r²SCAN": -1.59, "HSE06": -1.61, "PBEsol": -1.53}, {"member": "B_Si(-1)", "note": "The N is on or near a site of its own, 1.6 Å from the nearest part of the defect, and has 1 B at 1.61 Å and 2 Si at 1.71 Å.", "r²SCAN": -1.3, "HSE06": -1.3, "PBEsol": -1.23}, {"member": "Bi_Si(+1)", "note": "The N is on or near a site of its own, 2.0 Å from the nearest part of the defect, and has 2 Si at 1.73 Å and 1 Bi at 2.03 Å. With the hole the far atoms feel only part of the charge that they do of a hole in the perfect crystal (72% in PBEsol). So some charge may have fallen towards that hole, or another final state may lie close by, and this shift is less sure.", "r²SCAN": 0.84, "HSE06": 1.0, "PBEsol": 0.77}, {"member": "Cu_Si(-3)", "note": "The N is on or near a site of its own, 2.0 Å from the nearest part of the defect, and has 2 Si at 1.62 to 1.63 Å and 1 Cu at 1.95 Å.", "r²SCAN": -3.85, "HSE06": -3.93, "PBEsol": -3.7}, {"member": "Ge_Si(-2)", "note": "The N is on or near a site of its own, 1.8 Å from the nearest part of the defect, and has 2 Si at 1.68 Å and 1 Ge at 2.04 Å. In the search for starts, the same atoms had a lower state as another defect, so this one is metastable.", "r²SCAN": -2.56, "HSE06": -2.59, "PBEsol": -2.49}, {"member": "Ge_Si(0)", "note": "The N is on or near a site of its own, 1.8 Å from the nearest part of the defect, and has 2 Si at 1.72 Å and 1 Ge at 1.81 Å.", "r²SCAN": 0.06, "HSE06": 0.07, "PBEsol": 0.07}, {"member": "P_Si(+1)", "note": "The N is on or near a site of its own, 1.6 Å from the nearest part of the defect, and has 1 P at 1.64 Å and 2 Si at 1.77 to 1.78 Å.", "r²SCAN": 1.69, "HSE06": 1.71, "PBEsol": 1.62}, {"member": "P_Si(-1)", "note": "The N is on or near a site of its own, 1.7 Å from the nearest part of the defect, and has 2 Si at 1.73 to 1.74 Å and 1 P at 1.76 Å.", "r²SCAN": -0.77, "HSE06": -0.78, "PBEsol": -0.77}, {"member": "Sb_Si(+1)", "note": "The N is on or near a site of its own, 1.9 Å from the nearest part of the defect, and has 2 Si at 1.73 to 1.74 Å and 1 Sb at 1.92 Å.", "r²SCAN": 1.24, "HSE06": 1.3, "PBEsol": 1.19}, {"member": "Sb_Si(-1)", "note": "The N is on or near a site of its own, 2.1 Å from the nearest part of the defect, and has 2 Si at 1.68 to 1.70 Å and 1 Sb at 2.07 Å.", "r²SCAN": -1.4, "HSE06": -1.39, "PBEsol": -1.37}, {"member": "Sc_Si(-1)", "note": "The N is on or near a site of its own, 2.0 Å from the nearest part of the defect, and has 2 Si at 1.66 Å and 1 Sc at 2.00 Å.", "r²SCAN": -2.0, "HSE06": -2.01, "PBEsol": -1.93}, {"member": "Sn_Si(0)", "note": "The N is on or near a site of its own, 2.0 Å from the nearest part of the defect, and has 2 Si at 1.70 Å and 1 Sn at 1.97 Å.", "r²SCAN": -0.24, "HSE06": -0.21, "PBEsol": -0.21}, {"member": "Ti_Si(0)", "note": "The N is on or near a site of its own, 1.9 Å from the nearest part of the defect, and has 2 Si at 1.71 Å and 1 Ti at 1.87 Å.", "r²SCAN": -0.58, "HSE06": -0.56, "PBEsol": -0.56}, {"member": "V_Si(+1)", "note": "The N is on or near a site of its own, 1.8 Å from the nearest part of the defect, and has 2 Si at 1.76 Å and 1 V at 1.77 Å.", "r²SCAN": 0.85, "HSE06": 0.96, "PBEsol": 0.8}, {"member": "Zn_Si(-2)", "note": "The N is on or near a site of its own, 2.0 Å from the nearest part of the defect, and has 2 Si at 1.65 Å and 1 Zn at 1.95 Å.", "r²SCAN": -2.81, "HSE06": -2.86, "PBEsol": -2.7}], "agreement": {"margin": 0.1, "all methods": {"on_each_member's_sign": {"agree": 14, "disagree": 0, "too_close_to_tell": 1}, "on_each_pair's_order": {"agree": 103, "disagree": 0, "too_close_to_tell": 2}}, "HSE06 against r²SCAN": {"on_each_member's_sign": {"agree": 14, "disagree": 0, "too_close_to_tell": 1}, "on_each_pair's_order": {"agree": 103, "disagree": 0, "too_close_to_tell": 2}, "mean_difference": 0.0147, "mean_absolute_difference_as_percent_of_the_mean_size": 2.8, "mean_absolute_difference_in_changes_between_members_as_percent_of_their_mean_size": 3.5}, "PBEsol against r²SCAN": {"on_each_member's_sign": {"agree": 14, "disagree": 0, "too_close_to_tell": 1}, "on_each_pair's_order": {"agree": 103, "disagree": 0, "too_close_to_tell": 2}, "mean_difference": 0.0253, "mean_absolute_difference_as_percent_of_the_mean_size": 3.9, "mean_absolute_difference_in_changes_between_members_as_percent_of_their_mean_size": 4.0}}}, {"quantity": "the Si 2p shift of the defect's own Si, or else of the one whose bonds it changes most, or if our count of bonds finds none, of the one within 5.5 Å that has the largest initial-state shift, against its own site in the perfect crystal (or, if it's on none, the mean of the sites), in eV", "methods_and_checks": ["Each is a ΔSCF shift in VASP, with a whole core hole, on r²SCAN's structure in a cell of 160 sites, and is positive for a higher binding energy. A small v is a vacancy. This method missed its lab check: r²SCAN's shifts of hosts' atoms were a mean 56% off those measured for the same bonds at surfaces, at interfaces and in films, mostly too large at charged defects and too small at neutral ones, and its shifts of guests were 89% off. That of Si–H in silicon had the wrong sign, and no metal's line was checked. In our tests on a few gas molecules, the frozen core of this PAW file for Si made Si 2p shifts about 10% larger than all-electron ΔSCF's in PySCF with bonds to F or Cl, and about 20% with bonds to O."], "members": [{"member": "Al_Si(-1)", "note": "The Si is on or near a site of its own, 3.1 Å from the nearest part of the defect, and has 1 O at 1.58 Å and 3 N at 1.73 to 1.74 Å. It was chosen for its initial-state shift.", "r²SCAN": -0.99, "HSE06": -1.0, "PBEsol": -0.97}, {"member": "B_Si(-1)", "note": "The Si is on or near a site of its own, 2.8 Å from the nearest part of the defect, and has 1 O at 1.63 Å and 3 N at 1.71 to 1.74 Å. It was chosen for its initial-state shift.", "r²SCAN": -0.88, "HSE06": -0.89, "PBEsol": -0.85}, {"member": "Bi_Si(+1)", "note": "The Si is on or near a site of its own, 3.1 Å from the nearest part of the defect, and has 1 O at 1.62 Å and 3 N at 1.70 to 1.73 Å. It was chosen for its initial-state shift.", "r²SCAN": 0.71, "HSE06": 0.74, "PBEsol": 0.68}, {"member": "Cu_Si(-3)", "note": "The Si is on or near a site of its own, 3.1 Å from the nearest part of the defect, and has 1 O at 1.55 Å and 3 N at 1.77 to 1.78 Å. It was chosen for its initial-state shift.", "r²SCAN": -2.82, "HSE06": -2.83, "PBEsol": -2.76}, {"member": "P_Si(+1)", "note": "The Si is on or near a site of its own, 3.2 Å from the nearest part of the defect, and has 1 O at 1.69 Å and 3 N at 1.71 to 1.72 Å. It was chosen for its initial-state shift.", "r²SCAN": 0.94, "HSE06": 0.96, "PBEsol": 0.91}, {"member": "Sb_Si(+1)", "note": "The Si is on or near a site of its own, 3.1 Å from the nearest part of the defect, and has 1 O at 1.62 Å and 3 N at 1.70 to 1.74 Å. It was chosen for its initial-state shift.", "r²SCAN": 0.79, "HSE06": 0.8, "PBEsol": 0.76}, {"member": "Sc_Si(-1)", "note": "The Si is on or near a site of its own, 3.2 Å from the nearest part of the defect, and has 1 O at 1.59 Å and 3 N at 1.73 Å. It was chosen for its initial-state shift.", "r²SCAN": -1.13, "HSE06": -1.13, "PBEsol": -1.1}, {"member": "Sn_Si(0)", "note": "The Si is on or near a site of its own, 3.2 Å from the nearest part of the defect, and has 1 O at 1.62 Å and 3 N at 1.72 to 1.73 Å. It was chosen for its initial-state shift.", "r²SCAN": -0.27, "HSE06": -0.27, "PBEsol": -0.26}, {"member": "Ti_Si(0)", "note": "The Si is on or near a site of its own, 3.2 Å from the nearest part of the defect, and has 1 O at 1.62 Å and 3 N at 1.72 Å. It was chosen for its initial-state shift.", "r²SCAN": -0.3, "HSE06": -0.29, "PBEsol": -0.29}, {"member": "V_Si(+1)", "note": "The Si is on or near a site of its own, 3.0 Å from the nearest part of the defect, and has 1 O at 1.61 Å and 3 N at 1.71 to 1.76 Å. It was chosen for its initial-state shift.", "r²SCAN": 0.79, "HSE06": 0.82, "PBEsol": 0.75}, {"member": "Zn_Si(-2)", "note": "The Si is on or near a site of its own, 3.1 Å from the nearest part of the defect, and has 1 O at 1.56 Å and 3 N at 1.75 Å. It was chosen for its initial-state shift.", "r²SCAN": -1.97, "HSE06": -1.98, "PBEsol": -1.92}], "agreement": {"margin": 0.1, "all methods": {"on_each_member's_sign": {"agree": 11, "disagree": 0}, "on_each_pair's_order": {"agree": 51, "disagree": 0, "too_close_to_tell": 4}}, "HSE06 against r²SCAN": {"on_each_member's_sign": {"agree": 11, "disagree": 0}, "on_each_pair's_order": {"agree": 51, "disagree": 0, "too_close_to_tell": 4}, "mean_difference": 0.00545, "mean_absolute_difference_as_percent_of_the_mean_size": 1.2, "mean_absolute_difference_in_changes_between_members_as_percent_of_their_mean_size": 1.3}, "PBEsol against r²SCAN": {"on_each_member's_sign": {"agree": 11, "disagree": 0}, "on_each_pair's_order": {"agree": 51, "disagree": 0, "too_close_to_tell": 4}, "mean_difference": 0.00727, "mean_absolute_difference_as_percent_of_the_mean_size": 2.9, "mean_absolute_difference_in_changes_between_members_as_percent_of_their_mean_size": 2.9}}}]}